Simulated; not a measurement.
{"material": "Fd-3m LuIr₂(110) on Fm-3m Na₂O(110)", "family": "metals on semiconductors and insulators", "design": {"substrate": "Na2O", "film": "LuIr2", "fit": 1}, "method": "One abrupt interface between two stoichiometric slabs in vacuum, at 0 K, with the film strained to the substrate. Indices are on the axes of each space group's standard setting. Each crystal was relaxed beforehand in r²SCAN+rVV10 in VASP. The learned potential PET-MAD ranked its faces and endings, and with D3 chose the arrangement, and but for magnetic metals and some other magnets set the film's thinning and inner displacements and each slab's far face, which DFT holds as they are. r²SCAN+rVV10 in our DFT code (PAW, 480 eV, dipole correction) relaxed up to 6 Å on each side of the interface, and the same atoms of each slab alone, for up to three pairs of endings. The values are those of the pair with the highest work of separation less the cost of its two cuts, which is the potential's less what the bare slabs gain in DFT. Band edges are those of the unstrained bulk crystals in HSE06, plus any spin–orbit shift from r²SCAN in VASP, lined up by the atoms' potentials in each slab's middle, and followed to the interface along any field there.", "check_against_measurements": {"summary": "The barriers were compared with published measurements on 249 pairs, whatever face was measured and with a pair's two barriers related by its measured gap, and were 0.45 eV off for electrons and 0.53 for holes (root mean square), with the largest misses on wide gaps. Their differences between two substrates under one metal beat predicting none, though for electrons only narrowly without the gaps of over 5 eV, but those between two metals on one substrate didn't: they were 0.44 eV off against 0.38, though 70% of those measured at 0.2 eV or more had the right sign. The works were compared with those of 62 pairs, mostly from liquid drops on ceramics or glass and then raised by 28% (the median by which the solid metals' calculated surface energies exceed their liquids' measured surface tensions), and were 0.76 J/m² too high on average, most of all on nitrides, SiC and diamond, and their differences were worse than predicting none (1.04 against 0.54 J/m²). The dipole is unchecked. Where two metals' barriers were calculated to differ by 0.65 eV or more, the measured difference was typically a third of that, so a ranking of metals is the calculation's, and may not hold in real contacts. The 25 electron barriers that were calculated at 0.6 eV or less, with 1.5 eV or more for holes, were 0.5 eV too low on average. About a fifth of the library was added after this comparison: most of its magnets, ordered alloys and semimetals, every crystal of over 24 atoms, and those with Pr, Nd or a noble gas. Eleven electron barriers with those metals, seven of them Cr's, were then 0.77 eV off, or 0.43 without Cr on BN, which was 2.2 eV too low. Three more were stopped unfinished.", "properties": {"electron barrier": {"bar": "missed, with an error in a change of substrate of 0.63 eV, against a bar of 0.40 and 1.31 for predicting no change", "least_change_taken_as_resolved": "0.65 eV"}, "hole barrier": {"bar": "missed, with an error in a change of substrate of 0.80 eV, against a bar of 0.40 and 1.71 for predicting no change", "least_change_taken_as_resolved": "0.8 eV"}}, "failed": {"a barrier's change between two metals on one substrate": "an error of 0.44 eV, against a bar of 0.40 and 0.38 for predicting no change", "work of separation": "an error in a change of 1.04 J/m², against a bar of 0.45 and 0.54 for predicting no change"}}, "known_limit": "Against measurements of liquid metals on crystals with a gap, this method's works of separation did worse than predicting no change. They are those of ideal, clean faces, and can be many times the measured ones, above all on diamond, SiC and nitrides. Where our DFT code holds a lanthanide's 4f shell in the core, it uses pslibrary's PAW files with an added f projector. That projector was set by agreement with VASP, so a repeat in VASP isn't wholly independent. Our DFT code often warns that a k-mesh, which is shifted off Γ, lacks the crystal's symmetry. For 107 bulk crystals with that warning, the HSE06 gaps were within 0.1 eV of VASP's. Its effect on the slabs is untested.", "warnings": ["The 4f electrons of Lu are held in the core, as for a trivalent atom, by pslibrary's PAW files with an added f projector that was set by agreement with VASP.", "Nothing tests how far the two crystals would react in time, or whether this interface could be grown. Other faces, endings or oxygen contents can give very different values."], "substrate": {"formula": "Na2O", "space_group": "Fm-3m", "lattice_lengths_A": [5.461, 5.461, 5.461], "face": "(110)", "cells_in_the_ending": 1, "outer_planes_before_relaxing": "Na₂O, Na₂O at 1.9 Å", "on_the_relaxed_bare_face": "each element's outermost atom lies at a depth of 0.0 Å for Na and 0.2 Å for O", "hse06_gap_eV": 3.59, "r2scan_rvv10_gap_without_spin_orbit_coupling_eV": 2.64, "spin_orbit_coupling_included": false, "bare_ionisation_energy_eV": 4.77, "bare_electron_affinity_eV": 1.17}, "film": {"formula": "LuIr2", "space_group": "Fd-3m", "lattice_lengths_A": [7.431, 7.431, 7.431], "face": "(110)", "cells_in_the_ending": 1, "outer_planes_before_relaxing": "Ir₂, Lu₂Ir₂ at 1.3 Å, Ir₂ at 2.6 Å", "on_the_relaxed_bare_face": "each element's outermost atom lies at a depth of 0.0 Å for Ir and 0.9 Å for Lu", "note": "The lattice lengths are the unstrained crystal's, and the bare levels the strained film's.", "bare_work_function_eV": 4.55}, "fit": "1 cell of LuIr₂(110) on 2 of Na₂O(110), with [1-10] along [001], in 42.2 Å² and 90 atoms; the film is strained by +3.9% and +3.9% in the plane and −2.9% along its normal", "values": {"electron_barrier_eV": 0.35, "hole_barrier_eV": 3.24, "work_of_separation_J_per_m2": 2.22, "shortest_distance_across_A": 2.0, "interface_dipole_eV": 3.03}, "standard_errors": {}, "definitions": {"electron_barrier_eV": "The substrate's conduction edge less the Fermi level.", "hole_barrier_eV": "The Fermi level less the substrate's valence edge.", "work_of_separation_J_per_m2": "The energy to part the interface into two relaxed slabs, with the film still strained.", "shortest_distance_across_A": "The shortest distance between an atom of the substrate and one of the film.", "interface_dipole_eV": "How far joining raises the film's levels against the substrate's, from where a common vacuum level puts them."}, "search": ["the learned potential PET-MAD, with D3's dispersion, relaxed 30 placings of 3 pairs of endings, and has a work of separation of 2.47 J/m² for this one", "Na₂O ends, before relaxing and in one cell of its face, in Na₂O, Na₂O at 1.9 Å", "LuIr₂ ends, before relaxing and in one cell of its face, in Ir₂, Lu₂Ir₂ at 1.3 Å, Ir₂ at 2.6 Å"], "other_endings": ["in the same DFT with LuIr₂ ending in Ir, Lu₂Ir₂ at 1.3 Å, Ir₂ at 2.6 Å (the cut goes through a plane of Ir₂, and leaves it partly filled, with Ir), which ranks 0.32 J/m² behind: electron barrier 0.17 eV, hole barrier 3.42 eV, dipole +3.01 eV and work of separation 1.85 J/m², with a bare work function of 4.35 eV for LuIr₂ and Ir–O nearest across (its joined cell's furthest atom, of Lu, moved 0.67 Å; less sure, for charge in r²SCAN's own bands)", "in the same DFT with LuIr₂ ending in Lu₂Ir₂, Ir₂ at 1.3 Å, Lu₂Ir₂ at 2.6 Å, which ranks 0.46 J/m² behind: electron barrier 0.32 eV, hole barrier 3.27 eV, dipole +2.31 eV and work of separation 1.78 J/m², with a bare work function of 3.80 eV for LuIr₂ and Lu–O nearest across (its joined cell's furthest atom, of O, moved 1.60 Å; less sure, for a rearranged joined cell)"], "bonding": "shortest distance across 2.00 Å (Ir–O, the film's atom first); contacts within 1.17 times their covalent radii and 0.7 Å of both atoms' shortest: Ir–O 2.4 per nm² at 2.00 Å, Lu–O 2.4 per nm² at 2.10 Å, Ir–Na 14.2 per nm² at 3.03–3.13 Å, Lu–Na 4.7 per nm² at 3.53–3.55 Å", "structure": {"cell_A": [[0.0, 5.461, 0.0], [-7.723, 0.0, 0.0], [0.0, 0.0, 44.8]], "symbols": "Na Na O Na Na O Na Na O Na Na O Na Na O Na Na O Na Na O Na Na O Na Na O Na Na O Na Na O Na Na O Na Na O Na Na O Na Na O Na Na O Na Na O Na Na O Na Na O Na Na O Lu Lu Ir Ir Ir Ir Lu Lu Ir Ir Ir Ir Lu Lu Ir Ir Ir Ir Lu Lu Ir Ir Ir Ir Lu Lu Ir Ir Ir Ir", "substrate_atoms": 60, "positions_from_the_learned_potential_A": [[-3.86, 3.99, 7.22], [-3.86, 1.46, 7.22], [-1.93, 2.73, 7.37], [-1.93, 1.36, 9.19], [-1.93, 4.1, 9.19], [-3.86, 5.46, 9.11], [-3.86, 4.09, 11.1], [-3.86, 1.37, 11.1], [-1.93, 2.73, 11.12], [-1.93, 1.37, 13.02], [-1.93, 4.1, 13.02], [-3.86, 0.0, 13.02], [-3.86, 4.1, 14.95], [-3.86, 1.37, 14.95], [-1.93, 2.73, 14.95], [-1.93, 1.37, 16.88], [-1.93, 4.1, 16.88], [-3.86, 0.0, 16.88], [-3.86, 4.1, 18.81], [-3.86, 1.37, 18.81], [-1.93, 2.73, 18.81], [-1.94, 1.35, 20.71], [-1.95, 4.1, 20.71], [-3.87, 5.46, 20.79], [-3.88, 4.08, 22.67], [-3.88, 1.39, 22.67], [-1.92, 2.73, 22.63], [-1.93, 1.4, 24.5], [-1.94, 4.06, 24.49], [-3.82, 0.0, 24.67], [-7.72, 3.99, 7.22], [-7.72, 1.46, 7.22], [-5.79, 2.73, 7.37], [-5.79, 1.36, 9.19], [-5.79, 4.1, 9.19], [-7.72, 5.46, 9.11], [-0.0, 4.09, 11.1], [-7.72, 1.37, 11.1], [-5.79, 2.73, 11.12], [-5.79, 1.37, 13.02], [-5.79, 4.1, 13.02], [0.0, 0.0, 13.02], [0.0, 4.1, 14.95], [0.0, 1.37, 14.95], [-5.79, 2.73, 14.95], [-5.79, 1.37, 16.88], [-5.79, 4.1, 16.88], [0.0, 0.0, 16.88], [0.0, 4.1, 18.81], [0.0, 1.37, 18.81], [-5.79, 2.73, 18.81], [-5.78, 1.36, 20.71], [-5.78, 4.1, 20.71], [-7.71, 5.46, 20.75], [-7.71, 4.06, 22.57], [-7.71, 1.39, 22.57], [-5.8, 2.73, 22.73], [-5.79, 1.4, 24.68], [-5.77, 4.07, 24.66], [-0.09, 5.46, 24.37], [-1.11, 2.68, 37.58], [-3.24, 5.41, 37.58], [-6.04, 1.31, 37.46], [-6.04, 4.04, 37.46], [-0.35, 5.4, 36.69], [-4.0, 2.68, 36.69], [-5.14, 5.41, 35.14], [-6.93, 2.67, 35.14], [-2.18, 4.04, 35.21], [-2.18, 1.31, 35.21], [-4.09, 2.67, 34.03], [-0.26, 5.4, 34.03], [-1.24, 2.68, 32.71], [-3.11, 5.41, 32.71], [-6.04, 1.31, 32.71], [-6.04, 4.04, 32.71], [-0.2, 5.37, 31.45], [-4.09, 2.78, 31.49], [-5.04, 5.35, 30.04], [-6.99, 2.64, 30.22], [-2.12, 3.99, 30.22], [-2.17, 1.31, 30.22], [-4.21, 2.51, 29.0], [-0.45, 5.44, 28.81], [-1.26, 2.74, 27.67], [-3.61, 0.03, 26.76], [-6.17, 1.38, 27.73], [-6.14, 3.97, 27.73], [-7.72, 5.4, 26.33], [-3.81, 2.78, 26.54]], "relaxed_positions_A": [[-3.86, 3.99, 7.22], [-3.86, 1.46, 7.22], [-1.93, 2.73, 7.37], [-1.93, 1.36, 9.19], [-1.93, 4.1, 9.19], [-3.86, 5.46, 9.11], [-3.86, 4.09, 11.1], [-3.86, 1.37, 11.1], [-1.93, 2.73, 11.12], [-1.93, 1.37, 13.02], [-1.93, 4.1, 13.02], [-3.86, 0.0, 13.02], [-3.86, 4.1, 14.95], [-3.86, 1.37, 14.95], [-1.93, 2.73, 14.95], [-1.93, 1.37, 16.88], [-1.93, 4.1, 16.88], [-3.86, 0.0, 16.88], [-3.86, 4.1, 18.81], [-3.86, 1.37, 18.81], [-1.93, 2.73, 18.81], [-1.96, 1.36, 20.75], [-1.95, 4.1, 20.74], [-3.88, 5.46, 20.77], [-3.89, 4.08, 22.7], [-3.9, 1.39, 22.75], [-1.94, 2.73, 22.63], [-1.92, 1.43, 24.57], [-1.97, 4.07, 24.54], [-3.85, 0.0, 24.66], [-7.72, 3.99, 7.22], [-7.72, 1.46, 7.22], [-5.79, 2.73, 7.37], [-5.79, 1.36, 9.19], [-5.79, 4.1, 9.19], [-7.72, 5.46, 9.11], [-0.0, 4.09, 11.1], [-7.72, 1.37, 11.1], [-5.79, 2.73, 11.12], [-5.79, 1.37, 13.02], [-5.79, 4.1, 13.02], [0.0, 0.0, 13.02], [0.0, 4.1, 14.95], [0.0, 1.37, 14.95], [-5.79, 2.73, 14.95], [-5.79, 1.37, 16.88], [-5.79, 4.1, 16.88], [0.0, 0.0, 16.88], [0.0, 4.1, 18.81], [0.0, 1.37, 18.81], [-5.79, 2.73, 18.81], [-5.78, 1.37, 20.75], [-5.79, 4.1, 20.74], [-7.72, 5.46, 20.73], [-7.72, 4.07, 22.62], [-7.71, 1.39, 22.61], [-5.81, 2.74, 22.71], [-5.84, 1.41, 24.78], [-5.77, 4.08, 24.71], [-0.1, 5.47, 24.41], [-1.06, 2.64, 37.65], [-3.2, 5.37, 37.65], [-5.99, 1.27, 37.52], [-5.99, 4.0, 37.53], [-0.31, 5.37, 36.76], [-3.95, 2.64, 36.75], [-5.1, 5.37, 35.2], [-6.88, 2.64, 35.2], [-2.13, 4.01, 35.27], [-2.13, 1.28, 35.27], [-4.05, 2.64, 34.09], [-0.21, 5.37, 34.09], [-1.19, 2.64, 32.77], [-3.07, 5.37, 32.78], [-6.0, 1.27, 32.77], [-5.99, 4.01, 32.77], [-0.17, 5.3, 31.55], [-4.09, 2.75, 31.56], [-4.97, 5.32, 30.09], [-6.93, 2.61, 30.27], [-2.09, 3.99, 30.32], [-2.11, 1.27, 30.28], [-4.11, 2.46, 29.08], [-0.31, 5.47, 28.96], [-1.24, 2.82, 27.76], [-3.61, 0.07, 26.75], [-6.11, 1.33, 27.8], [-6.07, 3.97, 27.79], [-7.75, 5.31, 26.41], [-3.79, 2.82, 26.65]], "largest_force_eV_per_A": 0.045}, "run_times": ["structure search with the learned potential PET-MAD and D3 (90 atoms): 268 s on 16 vCPUs (AMD EPYC).", "r²SCAN+rVV10 potentials and edges of a bulk crystal in our DFT code (3 atoms): 9 s on 16 vCPUs (AMD EPYC).", "HSE06 band edges of a bulk crystal in our DFT code (3 atoms): 6 s on 16 vCPUs (Intel Xeon).", "r²SCAN+rVV10 relaxation of a slab in our DFT code, 6 runs (30 to 90 atoms): 124 to 2,648 s each on 16 vCPUs (Intel Xeon).", "r²SCAN+rVV10 single point of a slab in our DFT code, 6 runs (30 to 90 atoms): 76 to 1,040 s each on 16 vCPUs (Intel Xeon).", "r²SCAN+rVV10 relaxation of a slab in our DFT code (60 atoms): 60 s on 16 vCPUs (Intel Xeon).", "r²SCAN+rVV10 single point of a slab in our DFT code (60 atoms): 105 s on 16 vCPUs (Intel Xeon)."]}